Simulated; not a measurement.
{"series": "The 180° wall on (010), with the tetragonal pattern reversed and the polar layers in register, which is locally Pbca, moving so that each oxygen stays within its own tetrahedron of cations, in HfO₂, on its own relaxed lattice, with a defect at (0, 0, 0) and (0.25, −0.25, 0.25) of the non-polar parent's cell, in a supercell of 168 sites", "what_changes": "the defect", "about": "These values are gathered from the members' own records, and the series may have further members that aren't given here. A pair of members is compared in the methods that have both. The methods disagree on it if two put it in opposite orders, each by more than any stated margin, and it's otherwise too close to tell if one is within that margin. Signs are counted likewise. A percentage is null where the mean size is within the margin. Agreement between methods doesn't show that they're right.", "quantities": [{"quantity": "the defect's binding energy to the wall, in eV", "methods_and_checks": ["Plane-wave PAW DFT at 0 K in the DFT code. The structures are r²SCAN+rVV10's, and the other methods are single points on those, scaled to their own lattices. No measured binding energy was found. In cells of 1.5 to 2.25 times the area, those of 54 cases in wurtzites changed on average by 7% of their mean size (one more took another form), three in PbTiO₃ by 27% and nine in HfO₂ by 23%."], "members": [{"member": "Al in place of Hf paired with a vacancy of O, with a charge of +1", "r²SCAN+rVV10": -0.003, "r²SCAN": -0.003, "PBEsol": -0.003, "LDA": -0.002, "HSE06": -0.004}, {"member": "La in place of Hf paired with a vacancy of O, with a charge of +1", "note": "In 1 of the 9 states, which are marked below, an atom has entered the vacancy's cage of counter-ions or gone over halfway to its site, or lies over 1.8 Å off the clean wall's path. Their energies include that hop, so no binding, barrier or difference between the domains is given that would rest on them. Deep in A the search also found a form that is 0.71 eV lower in r²SCAN+rVV10. It isn't counted, since an atom had hopped or too much of the host had moved, so the form that is counted is only metastable. Deep in B the search also found a form that is 0.53 eV lower in r²SCAN+rVV10. It isn't counted, since an atom had hopped or too much of the host had moved, so the form that is counted is only metastable. ", "r²SCAN+rVV10": -0.04, "r²SCAN": -0.04, "PBEsol": -0.038, "LDA": -0.038, "HSE06": -0.04}, {"member": "Y in place of Hf paired with a vacancy of O, with a charge of +1", "r²SCAN+rVV10": -0.031, "r²SCAN": -0.031, "PBEsol": -0.028, "LDA": -0.029, "HSE06": -0.03}], "agreement": {"margin": 0.02, "all methods": {"on_each_member's_sign": {"agree": 2, "disagree": 0, "too_close_to_tell": 1}, "on_each_pair's_order": {"agree": 2, "disagree": 0, "too_close_to_tell": 1}}, "r²SCAN against r²SCAN+rVV10": {"on_each_member's_sign": {"agree": 2, "disagree": 0, "too_close_to_tell": 1}, "on_each_pair's_order": {"agree": 2, "disagree": 0, "too_close_to_tell": 1}, "mean_difference": 0.0, "mean_absolute_difference_as_percent_of_the_mean_size": 0.0, "mean_absolute_difference_in_changes_between_members_as_percent_of_their_mean_size": 0.0}, "PBEsol against r²SCAN+rVV10": {"on_each_member's_sign": {"agree": 2, "disagree": 0, "too_close_to_tell": 1}, "on_each_pair's_order": {"agree": 2, "disagree": 0, "too_close_to_tell": 1}, "mean_difference": 0.00167, "mean_absolute_difference_as_percent_of_the_mean_size": 6.8, "mean_absolute_difference_in_changes_between_members_as_percent_of_their_mean_size": 8.1}, "LDA against r²SCAN+rVV10": {"on_each_member's_sign": {"agree": 2, "disagree": 0, "too_close_to_tell": 1}, "on_each_pair's_order": {"agree": 2, "disagree": 0, "too_close_to_tell": 1}, "mean_difference": 0.00167, "mean_absolute_difference_as_percent_of_the_mean_size": 6.8, "mean_absolute_difference_in_changes_between_members_as_percent_of_their_mean_size": 2.7}, "HSE06 against r²SCAN+rVV10": {"on_each_member's_sign": {"agree": 2, "disagree": 0, "too_close_to_tell": 1}, "on_each_pair's_order": {"agree": 2, "disagree": 0, "too_close_to_tell": 1}, "mean_difference": 0.0, "mean_absolute_difference_as_percent_of_the_mean_size": 2.7, "mean_absolute_difference_in_changes_between_members_as_percent_of_their_mean_size": 5.4}}}, {"quantity": "the barrier of the step through the defect, as the mean of its two directions, less the clean wall's, in eV", "methods_and_checks": ["Plane-wave PAW DFT at 0 K in the DFT code. The structures are r²SCAN+rVV10's, and the other methods are single points on those, scaled to their own lattices. These barriers are for a periodic cell, and none has been checked against a measurement. In AlN eight defects' effects on one changed by 100% of their mean size, on average, in a cell of twice the area."], "members": [{"member": "Al in place of Hf paired with a vacancy of O, with a charge of +1", "note": "Switching carries one part of the defect along, and a wall that leaves it behind wasn't calculated.", "r²SCAN+rVV10": -0.83, "r²SCAN": -0.77, "PBEsol": -0.759, "LDA": -0.793, "HSE06": -0.703}, {"member": "Y in place of Hf paired with a vacancy of O, with a charge of +1", "note": "Band 3 has more humps than its images resolve, so a lower form or path may have been missed. Switching carries one part of the defect along, and a wall that leaves it behind wasn't calculated.", "r²SCAN+rVV10": -1.606, "r²SCAN": -1.532, "PBEsol": -1.454, "LDA": -1.526, "HSE06": -1.449}], "agreement": {"margin": 0.02, "all methods": {"on_each_member's_sign": {"agree": 2, "disagree": 0}, "on_each_pair's_order": {"agree": 1, "disagree": 0}}, "r²SCAN against r²SCAN+rVV10": {"on_each_member's_sign": {"agree": 2, "disagree": 0}, "on_each_pair's_order": {"agree": 1, "disagree": 0}, "mean_difference": 0.067, "mean_absolute_difference_as_percent_of_the_mean_size": 5.5, "mean_absolute_difference_in_changes_between_members_as_percent_of_their_mean_size": 1.8}, "PBEsol against r²SCAN+rVV10": {"on_each_member's_sign": {"agree": 2, "disagree": 0}, "on_each_pair's_order": {"agree": 1, "disagree": 0}, "mean_difference": 0.112, "mean_absolute_difference_as_percent_of_the_mean_size": 9.2, "mean_absolute_difference_in_changes_between_members_as_percent_of_their_mean_size": 10.4}, "LDA against r²SCAN+rVV10": {"on_each_member's_sign": {"agree": 2, "disagree": 0}, "on_each_pair's_order": {"agree": 1, "disagree": 0}, "mean_difference": 0.0585, "mean_absolute_difference_as_percent_of_the_mean_size": 4.8, "mean_absolute_difference_in_changes_between_members_as_percent_of_their_mean_size": 5.5}, "HSE06 against r²SCAN+rVV10": {"on_each_member's_sign": {"agree": 2, "disagree": 0}, "on_each_pair's_order": {"agree": 1, "disagree": 0}, "mean_difference": 0.142, "mean_absolute_difference_as_percent_of_the_mean_size": 11.7, "mean_absolute_difference_in_changes_between_members_as_percent_of_their_mean_size": 3.9}}}, {"quantity": "the highest climb to pass the defect, in the harder direction, less the clean wall's barrier, in eV", "methods_and_checks": ["Plane-wave PAW DFT at 0 K in the DFT code. The structures are r²SCAN+rVV10's, and the other methods are single points on those, scaled to their own lattices. These barriers are for a periodic cell, and none has been checked against a measurement. In AlN eight defects' effects on one changed by 100% of their mean size, on average, in a cell of twice the area."], "members": [{"member": "Al in place of Hf paired with a vacancy of O, with a charge of +1", "note": "Switching carries one part of the defect along, and a wall that leaves it behind wasn't calculated.", "r²SCAN+rVV10": 0.33, "r²SCAN": 0.342, "PBEsol": 0.272, "LDA": 0.266, "HSE06": 0.345}, {"member": "Y in place of Hf paired with a vacancy of O, with a charge of +1", "note": "Band 3 has more humps than its images resolve, so a lower form or path may have been missed. Switching carries one part of the defect along, and a wall that leaves it behind wasn't calculated.", "r²SCAN+rVV10": 0.299, "r²SCAN": 0.269, "PBEsol": 0.241, "LDA": 0.289, "HSE06": 0.293}], "agreement": {"margin": 0.02, "all methods": {"on_each_member's_sign": {"agree": 2, "disagree": 0}, "on_each_pair's_order": {"agree": 0, "disagree": 1}}, "r²SCAN against r²SCAN+rVV10": {"on_each_member's_sign": {"agree": 2, "disagree": 0}, "on_each_pair's_order": {"agree": 1, "disagree": 0}, "mean_difference": -0.009, "mean_absolute_difference_as_percent_of_the_mean_size": 6.7, "mean_absolute_difference_in_changes_between_members_as_percent_of_their_mean_size": 135.5}, "PBEsol against r²SCAN+rVV10": {"on_each_member's_sign": {"agree": 2, "disagree": 0}, "on_each_pair's_order": {"agree": 1, "disagree": 0}, "mean_difference": -0.058, "mean_absolute_difference_as_percent_of_the_mean_size": 18.4, "mean_absolute_difference_in_changes_between_members_as_percent_of_their_mean_size": 0.0}, "LDA against r²SCAN+rVV10": {"on_each_member's_sign": {"agree": 2, "disagree": 0}, "on_each_pair's_order": {"agree": 0, "disagree": 1}, "mean_difference": -0.037, "mean_absolute_difference_as_percent_of_the_mean_size": 11.8, "mean_absolute_difference_in_changes_between_members_as_percent_of_their_mean_size": 174.2}, "HSE06 against r²SCAN+rVV10": {"on_each_member's_sign": {"agree": 2, "disagree": 0}, "on_each_pair's_order": {"agree": 1, "disagree": 0}, "mean_difference": 0.0045, "mean_absolute_difference_as_percent_of_the_mean_size": 3.3, "mean_absolute_difference_in_changes_between_members_as_percent_of_their_mean_size": 67.7}}}]}